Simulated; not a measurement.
{"material": "P-3m1 HfS₂(0001) on P6₃/mmc Na₃P(0001)", "family": "junctions of semiconductors and insulators", "design": {"substrate": "Na3P", "film": "HfS2", "fit": 1}, "method": "One abrupt interface between two stoichiometric slabs in vacuum, at 0 K, with the film strained to the substrate. Indices are on the axes of each space group's standard setting. Each crystal was relaxed beforehand in r²SCAN+rVV10 in VASP. The learned potential PET-MAD ranked its faces and endings, and with D3 chose the arrangement, and but for magnetic metals and some other magnets set the film's thinning and inner displacements and each slab's far face, which DFT holds as they are. r²SCAN+rVV10 in our DFT code (PAW, 480 eV, dipole correction) relaxed up to 6 Å on each side of the interface, and the same atoms of each slab alone, for up to three pairs of endings. The values are those of the pair with the highest work of separation less the cost of its two cuts, which is the potential's less what the bare slabs gain in DFT. Band edges are those of the unstrained bulk crystals in HSE06, plus any spin–orbit shift from r²SCAN in VASP, lined up by the atoms' potentials in each slab's middle, and followed to the interface along any field there.", "check_against_measurements": {"summary": "The valence offsets were compared with published measurements on 103 pairs, whatever face was measured, and the conduction offsets on 40, many of them derived from measured gaps. They were 0.91 and 0.93 eV off (root mean square). Half of the valence offsets were within 0.38 eV, but 19 missed by over 1 eV, and the worst by 3.9 eV. Sorted afterwards, those with a face that is said to be made neutral by a partly filled plane, or with a warning of a field, did no better than predicting no change, and those with a gap of over 6 eV were about 1.2 eV off. The work and the dipole are unchecked. About a fifth of the library was added after this comparison: most of its magnets, ordered alloys and semimetals, every crystal of over 24 atoms, and those with Pr, Nd or a noble gas.", "properties": {"valence offset": {"bar": "missed, with a mean error in a change of 0.92 eV, against a bar of 0.35 and 1.76 for predicting no change", "least_change_taken_as_resolved": "0.95 eV"}, "conduction offset": {"bar": "missed, with a mean error in a change of 0.70 eV, against a bar of 0.35 and 1.42 for predicting no change", "least_change_taken_as_resolved": "0.95 eV"}}}, "warnings": ["Nothing tests how far the two crystals would react in time, or whether this interface could be grown. Other faces, endings or oxygen contents can give very different values."], "caution": "Some of these results are doubtful; see the notes after them.", "substrate": {"formula": "Na3P", "space_group": "P6_3/mmc", "lattice_lengths_A": [4.899, 4.899, 8.735], "face": "(0001)", "cells_in_the_ending": 1, "outer_planes_before_relaxing": "Na, NaP at 1.5 Å, Na at 2.9 Å", "on_the_relaxed_bare_face": "each element's outermost atom lies at a depth of 0.0 Å for Na and 1.4 Å for P", "hse06_gap_eV": 1.16, "r2scan_rvv10_gap_without_spin_orbit_coupling_eV": 1.0, "spin_orbit_coupling_included": false, "bare_ionisation_energy_eV": 3.03, "bare_electron_affinity_eV": 1.87}, "film": {"formula": "HfS2", "space_group": "P-3m1", "lattice_lengths_A": [3.63, 3.63, 5.885], "face": "(0001)", "cells_in_the_ending": 1, "outer_planes_before_relaxing": "S, Hf at 1.4 Å, S at 2.9 Å", "on_the_relaxed_bare_face": "each element's outermost atom lies at a depth of 0.0 Å for S and 1.4 Å for Hf", "note": "The lattice lengths are the unstrained crystal's, and the bare levels the strained film's.", "hse06_gap_eV": 1.85, "r2scan_rvv10_gap_without_spin_orbit_coupling_eV": 1.33, "spin_orbit_coupling_included": true, "bare_ionisation_energy_eV": 6.91, "bare_electron_affinity_eV": 5.06}, "fit": "7 cells of HfS₂(0001) on 4 of Na₃P(0001), with [41-50] along [11-20], in 83.1 Å² and 180 atoms; the film is strained by +2.0% and +2.0% in the plane and −1.2% along its normal", "values": {"valence_offset_eV": -1.49, "conduction_offset_eV": -0.8, "work_of_separation_J_per_m2": 0.55, "shortest_distance_across_A": 2.79, "interface_dipole_eV": 2.39, "alignment": "staggered (type II), with the lower conduction edge in HfS₂ and the higher valence edge in Na₃P"}, "standard_errors": {"valence_offset_eV": 0.2, "conduction_offset_eV": 0.2, "interface_dipole_eV": 0.2}, "definitions": {"valence_offset_eV": "The film's valence edge less the substrate's.", "conduction_offset_eV": "The film's conduction edge less the substrate's.", "work_of_separation_J_per_m2": "The energy to part the interface into two relaxed slabs, with the film still strained.", "shortest_distance_across_A": "The shortest distance between an atom of the substrate and one of the film.", "interface_dipole_eV": "How far joining raises the film's levels against the substrate's, from where a common vacuum level puts them.", "standard_errors": "Rough allowances for tied endings, a field in a slab, charge in r²SCAN's bands or a semimetal's gap on the k-mesh. They aren't statistical, and leave out the method's own error."}, "search": ["the learned potential PET-MAD, with D3's dispersion, relaxed 32 placings, and has a work of separation of 0.74 J/m² for this one", "Na₃P ends, before relaxing and in one cell of its face, in Na, NaP at 1.5 Å, Na at 2.9 Å", "HfS₂ ends, before relaxing and in one cell of its face, in S, Hf at 1.4 Å, S at 2.9 Å"], "other_endings": [], "bonding": "shortest distance across 2.79 Å (S–Na, the film's atom first); contacts within 1.17 times their covalent radii and 0.7 Å of both atoms' shortest: S–Na 10.8 per nm² at 2.79–3.04 Å", "structure": {"cell_A": [[9.798, 0.0, 0.0], [-4.899, 8.485, 0.0], [0.0, 0.0, 60.48]], "symbols": "Na Na P Na Na Na P Na Na Na P Na Na Na P Na Na Na P Na Na Na P Na Na Na P Na Na Na P Na Na Na P Na Na Na P Na Na Na P Na Na Na P Na Na Na P Na Na Na P Na Na Na P Na Na Na P Na Na Na P Na Na Na P Na Na Na P Na Na Na P Na Na Na P Na Na Na P Na Na Na P Na Na Na P Na S Hf S S Hf S S Hf S S Hf S S Hf S S Hf S S Hf S S Hf S S Hf S S Hf S S Hf S S Hf S S Hf S S Hf S S Hf S S Hf S S Hf S S Hf S S Hf S S Hf S S Hf S S Hf S S Hf S S Hf S S Hf S S Hf S S Hf S S Hf S", "substrate_atoms": 96, "positions_from_the_learned_potential_A": [[2.45, 1.42, 6.59], [0.0, 0.0, 8.08], [-0.0, 2.83, 8.01], [2.44, 1.41, 9.52], [-0.01, 2.83, 10.91], [0.0, 0.0, 12.39], [2.45, 1.41, 12.39], [0.0, 2.83, 13.86], [2.45, 1.41, 15.28], [0.0, 0.0, 16.75], [0.0, 2.83, 16.75], [2.45, 1.41, 18.23], [0.0, 2.83, 19.65], [0.0, 0.0, 21.12], [2.45, 1.41, 21.12], [0.0, 2.83, 22.59], [2.45, 1.41, 24.02], [0.0, 0.0, 25.49], [0.0, 2.83, 25.49], [2.45, 1.41, 26.86], [0.15, 2.75, 28.46], [0.05, 0.07, 30.29], [2.43, 1.41, 29.62], [-0.67, 3.25, 31.45], [0.0, 5.66, 6.59], [-2.45, 4.24, 8.08], [-2.45, 7.07, 8.01], [-0.01, 5.65, 9.52], [-2.46, 7.07, 10.91], [-2.45, 4.24, 12.39], [0.0, 5.66, 12.39], [-2.45, 7.07, 13.86], [0.0, 5.66, 15.28], [-2.45, 4.24, 16.75], [-2.45, 7.07, 16.75], [0.0, 5.66, 18.23], [-2.45, 7.07, 19.65], [-2.45, 4.24, 21.12], [0.0, 5.66, 21.12], [-2.45, 7.07, 22.59], [0.0, 5.66, 24.02], [-2.45, 4.24, 25.49], [-2.45, 7.07, 25.49], [0.04, 5.69, 26.99], [-2.49, 7.26, 28.45], [7.32, 4.24, 29.1], [-0.06, 5.64, 29.79], [-2.52, 6.34, 31.43], [7.35, 1.42, 6.59], [4.9, 0.0, 8.08], [4.9, 2.83, 8.01], [7.34, 1.41, 9.52], [4.89, 2.83, 10.91], [4.9, 0.0, 12.39], [7.35, 1.41, 12.39], [4.9, 2.83, 13.86], [7.35, 1.41, 15.28], [4.9, 0.0, 16.75], [4.9, 2.83, 16.75], [7.35, 1.41, 18.23], [4.9, 2.83, 19.65], [4.9, 0.0, 21.12], [7.35, 1.41, 21.12], [4.9, 2.83, 22.59], [7.35, 1.41, 24.02], [4.9, 0.0, 25.49], [4.9, 2.83, 25.49], [7.34, 1.35, 26.99], [4.72, 2.74, 28.46], [4.78, 0.02, 30.26], [7.33, 1.44, 29.79], [5.51, 3.13, 31.44], [4.9, 5.66, 6.59], [2.45, 4.24, 8.08], [2.45, 7.07, 8.01], [4.89, 5.65, 9.52], [2.44, 7.07, 10.91], [2.45, 4.24, 12.39], [4.9, 5.66, 12.39], [2.45, 7.07, 13.86], [4.9, 5.66, 15.28], [2.45, 4.24, 16.75], [2.45, 7.07, 16.75], [4.9, 5.66, 18.23], [2.45, 7.07, 19.65], [2.45, 4.24, 21.12], [4.9, 5.66, 21.12], [2.45, 7.07, 22.59], [4.9, 5.66, 24.02], [2.45, 4.24, 25.49], [2.45, 7.07, 25.49], [4.84, 5.68, 26.98], [2.46, 7.07, 28.56], [2.44, 4.15, 30.29], [4.89, 5.63, 29.79], [2.38, 7.09, 31.61], [1.68, 3.46, 53.89], [3.09, 5.07, 52.49], [3.78, 3.05, 51.09], [1.68, 3.46, 48.08], [3.08, 5.07, 46.68], [3.78, 3.05, 45.27], [1.68, 3.46, 42.26], [3.08, 5.07, 40.86], [3.78, 3.05, 39.46], [1.69, 3.45, 36.49], [3.09, 5.08, 35.13], [3.78, 3.05, 33.68], [7.98, 2.24, 53.89], [-0.41, 3.85, 52.49], [0.28, 1.84, 51.09], [7.97, 2.25, 48.08], [-0.42, 3.86, 46.68], [0.28, 1.84, 45.27], [7.97, 2.25, 42.26], [-0.42, 3.86, 40.86], [0.28, 1.84, 39.46], [7.98, 2.24, 36.49], [-0.4, 3.85, 35.14], [0.29, 1.82, 33.68], [-3.92, 8.3, 53.89], [2.39, 1.43, 52.49], [-1.82, 7.9, 51.09], [-3.92, 8.31, 48.08], [2.38, 1.44, 46.68], [-1.82, 7.9, 45.27], [-3.92, 8.31, 42.26], [2.38, 1.44, 40.86], [-1.82, 7.9, 39.46], [-3.91, 8.3, 36.49], [2.38, 1.43, 35.11], [-1.8, 7.9, 33.67], [4.48, 1.03, 53.89], [5.88, 2.64, 52.49], [6.58, 0.62, 51.09], [4.47, 1.03, 48.08], [5.88, 2.65, 46.68], [6.57, 0.63, 45.27], [4.47, 1.03, 42.26], [5.88, 2.65, 40.86], [6.57, 0.63, 39.46], [4.48, 1.02, 36.49], [5.87, 2.63, 35.13], [6.58, 0.62, 33.67], [2.38, 7.09, 53.89], [8.68, 0.22, 52.49], [4.48, 6.69, 51.09], [2.37, 7.09, 48.08], [8.67, 0.22, 46.68], [4.48, 6.69, 45.27], [2.37, 7.09, 42.26], [8.67, 0.22, 40.86], [4.48, 6.69, 39.46], [2.38, 7.09, 36.51], [8.67, 0.22, 35.13], [4.49, 6.69, 33.67], [5.18, 4.67, 53.89], [-3.21, 6.28, 52.49], [7.28, 4.26, 51.09], [5.17, 4.67, 48.08], [-3.22, 6.29, 46.68], [7.27, 4.26, 45.27], [5.17, 4.67, 42.26], [-3.22, 6.29, 40.86], [7.27, 4.26, 39.46], [5.19, 4.66, 36.49], [-3.21, 6.3, 35.13], [7.29, 4.26, 33.64], [-1.12, 5.88, 53.89], [0.29, 7.49, 52.49], [0.98, 5.47, 51.09], [-1.12, 5.88, 48.08], [0.28, 7.5, 46.68], [0.98, 5.48, 45.27], [-1.12, 5.88, 42.26], [0.28, 7.5, 40.86], [0.98, 5.48, 39.46], [-1.12, 5.87, 36.49], [0.29, 7.48, 35.12], [0.99, 5.46, 33.67]], "relaxed_positions_A": [[2.45, 1.42, 6.59], [0.0, 0.0, 8.08], [-0.0, 2.83, 8.01], [2.44, 1.41, 9.52], [-0.01, 2.83, 10.91], [0.0, 0.0, 12.39], [2.45, 1.41, 12.39], [0.0, 2.83, 13.86], [2.45, 1.41, 15.28], [0.0, 0.0, 16.75], [0.0, 2.83, 16.75], [2.45, 1.41, 18.23], [0.0, 2.83, 19.65], [0.0, 0.0, 21.12], [2.45, 1.41, 21.12], [0.0, 2.83, 22.59], [2.45, 1.41, 24.02], [0.0, 0.0, 25.49], [0.0, 2.83, 25.49], [2.44, 1.42, 26.86], [0.16, 2.74, 28.45], [0.05, 0.08, 30.39], [2.43, 1.42, 29.67], [-0.65, 3.25, 31.49], [0.0, 5.66, 6.59], [-2.45, 4.24, 8.08], [-2.45, 7.07, 8.01], [-0.01, 5.65, 9.52], [-2.46, 7.07, 10.91], [-2.45, 4.24, 12.39], [0.0, 5.66, 12.39], [-2.45, 7.07, 13.86], [0.0, 5.66, 15.28], [-2.45, 4.24, 16.75], [-2.45, 7.07, 16.75], [0.0, 5.66, 18.23], [-2.45, 7.07, 19.65], [-2.45, 4.24, 21.12], [0.0, 5.66, 21.12], [-2.45, 7.07, 22.59], [0.0, 5.66, 24.02], [-2.45, 4.24, 25.49], [-2.45, 7.07, 25.49], [0.04, 5.69, 26.99], [-2.46, 7.26, 28.45], [7.32, 4.24, 29.11], [-0.06, 5.65, 29.84], [-2.51, 6.34, 31.48], [7.35, 1.42, 6.59], [4.9, 0.0, 8.08], [4.9, 2.83, 8.01], [7.34, 1.41, 9.52], [4.89, 2.83, 10.91], [4.9, 0.0, 12.39], [7.35, 1.41, 12.39], [4.9, 2.83, 13.86], [7.35, 1.41, 15.28], [4.9, 0.0, 16.75], [4.9, 2.83, 16.75], [7.35, 1.41, 18.23], [4.9, 2.83, 19.65], [4.9, 0.0, 21.12], [7.35, 1.41, 21.12], [4.9, 2.83, 22.59], [7.35, 1.41, 24.02], [4.9, 0.0, 25.49], [4.9, 2.83, 25.49], [7.34, 1.36, 26.99], [4.73, 2.72, 28.45], [4.78, 0.04, 30.35], [7.33, 1.45, 29.84], [5.52, 3.14, 31.49], [4.9, 5.66, 6.59], [2.45, 4.24, 8.08], [2.45, 7.07, 8.01], [4.89, 5.65, 9.52], [2.44, 7.07, 10.91], [2.45, 4.24, 12.39], [4.9, 5.66, 12.39], [2.45, 7.07, 13.86], [4.9, 5.66, 15.28], [2.45, 4.24, 16.75], [2.45, 7.07, 16.75], [4.9, 5.66, 18.23], [2.45, 7.07, 19.65], [2.45, 4.24, 21.12], [4.9, 5.66, 21.12], [2.45, 7.07, 22.59], [4.9, 5.66, 24.02], [2.45, 4.24, 25.49], [2.45, 7.07, 25.49], [4.84, 5.68, 26.98], [2.45, 7.07, 28.55], [2.43, 4.15, 30.38], [4.9, 5.64, 29.83], [2.4, 7.08, 31.65], [1.68, 3.45, 53.99], [3.08, 5.06, 52.59], [3.78, 3.04, 51.19], [1.67, 3.45, 48.18], [3.07, 5.07, 46.78], [3.77, 3.05, 45.37], [1.67, 3.45, 42.36], [3.07, 5.07, 40.96], [3.77, 3.05, 39.56], [1.69, 3.44, 36.55], [3.09, 5.07, 35.15], [3.79, 3.05, 33.7], [7.98, 2.24, 53.99], [-0.42, 3.85, 52.59], [0.28, 1.83, 51.19], [7.97, 2.24, 48.18], [-0.43, 3.86, 46.78], [0.27, 1.83, 45.37], [7.97, 2.24, 42.36], [-0.43, 3.86, 40.96], [0.27, 1.83, 39.56], [7.98, 2.24, 36.55], [-0.39, 3.85, 35.18], [0.29, 1.82, 33.7], [-3.92, 8.3, 53.99], [2.38, 1.42, 52.59], [-1.82, 7.89, 51.19], [-3.93, 8.3, 48.18], [2.37, 1.43, 46.78], [-1.83, 7.89, 45.37], [-3.93, 8.3, 42.36], [2.37, 1.43, 40.96], [-1.83, 7.89, 39.56], [-3.92, 8.31, 36.55], [2.39, 1.43, 35.14], [-1.8, 7.9, 33.7], [4.48, 1.03, 53.99], [5.88, 2.64, 52.59], [6.58, 0.62, 51.19], [4.47, 1.03, 48.18], [5.87, 2.64, 46.78], [6.57, 0.62, 45.37], [4.47, 1.03, 42.36], [5.87, 2.64, 40.96], [6.57, 0.62, 39.56], [4.47, 1.02, 36.55], [5.88, 2.63, 35.18], [6.59, 0.62, 33.7], [2.38, 7.09, 53.99], [8.68, 0.21, 52.59], [4.48, 6.68, 51.19], [2.37, 7.09, 48.18], [8.67, 0.22, 46.78], [4.47, 6.68, 45.37], [2.37, 7.09, 42.36], [8.67, 0.22, 40.96], [4.47, 6.68, 39.56], [2.38, 7.08, 36.56], [8.68, 0.21, 35.16], [4.5, 6.69, 33.7], [5.18, 4.66, 53.99], [-3.22, 6.27, 52.59], [7.28, 4.25, 51.19], [5.17, 4.66, 48.18], [-3.23, 6.28, 46.78], [7.27, 4.26, 45.37], [5.17, 4.66, 42.36], [-3.23, 6.28, 40.96], [7.27, 4.26, 39.56], [5.19, 4.66, 36.55], [-3.21, 6.29, 35.17], [7.29, 4.26, 33.68], [-1.12, 5.87, 53.99], [0.28, 7.48, 52.59], [0.98, 5.47, 51.19], [-1.13, 5.88, 48.18], [0.27, 7.49, 46.78], [0.97, 5.47, 45.37], [-1.13, 5.88, 42.36], [0.27, 7.49, 40.96], [0.97, 5.47, 39.56], [-1.12, 5.87, 36.54], [0.3, 7.48, 35.15], [1.0, 5.46, 33.7]], "largest_force_eV_per_A": 0.027}, "notes_on_the_results": {"warnings": ["In r²SCAN's narrower gaps the two crystals' bands overlap, so charge that passes between them may make the offsets too small."]}, "run_times": ["structure search with the learned potential PET-MAD and D3 (180 atoms): 209 s on 16 vCPUs (AMD EPYC).", "r²SCAN+rVV10 potentials and edges of a bulk crystal in our DFT code, 2 runs (3 to 8 atoms): 5 to 24 s each on 16 vCPUs (AMD EPYC, Intel Xeon).", "HSE06 band edges of a bulk crystal in our DFT code, 2 runs (3 to 8 atoms): 6 to 8 s each on 16 vCPUs (AMD EPYC).", "r²SCAN+rVV10 relaxation of a slab in our DFT code, 3 runs (84 to 180 atoms): 38 to 1,752 s each on 16 vCPUs (Intel Xeon).", "r²SCAN+rVV10 single point of a slab in our DFT code (180 atoms): 569 s on 60 vCPUs (Intel Xeon).", "r²SCAN+rVV10 single point of a slab in our DFT code, 2 runs (84 to 96 atoms): 58 to 186 s each on 16 vCPUs (Intel Xeon)."]}